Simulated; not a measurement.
{"material": "P-3m1 SrMg₂As₂(0001) on I-42m Cu₂ZnGeS₄(001)", "family": "junctions of semiconductors and insulators", "design": {"substrate": "Cu2ZnGeS4", "film": "SrMg2As2", "fit": 1}, "method": "One abrupt interface between two stoichiometric slabs in vacuum, at 0 K, with the film strained to the substrate. Indices are on the axes of each space group's standard setting. Each crystal was relaxed beforehand in r²SCAN+rVV10 in VASP. The learned potential PET-MAD ranked its faces and endings, and with D3 chose the arrangement, and but for magnetic metals and some other magnets set the film's thinning and inner displacements and each slab's far face, which DFT holds as they are. r²SCAN+rVV10 in our DFT code (PAW, 480 eV, dipole correction) relaxed up to 6 Å on each side of the interface, and the same atoms of each slab alone, for up to three pairs of endings. The values are those of the pair with the highest work of separation less the cost of its two cuts, which is the potential's less what the bare slabs gain in DFT. Band edges are those of the unstrained bulk crystals in HSE06, plus any spin–orbit shift from r²SCAN in VASP, lined up by the atoms' potentials in each slab's middle, and followed to the interface along any field there.", "check_against_measurements": {"summary": "The valence offsets were compared with published measurements on 103 pairs, whatever face was measured, and the conduction offsets on 40, many of them derived from measured gaps. They were 0.91 and 0.93 eV off (root mean square). Half of the valence offsets were within 0.38 eV, but 19 missed by over 1 eV, and the worst by 3.9 eV. Sorted afterwards, those with a face that is said to be made neutral by a partly filled plane, or with a warning of a field, did no better than predicting no change, and those with a gap of over 6 eV were about 1.2 eV off. The work and the dipole are unchecked. About a fifth of the library was added after this comparison: most of its magnets, ordered alloys and semimetals, every crystal of over 24 atoms, and those with Pr, Nd or a noble gas.", "properties": {"valence offset": {"bar": "missed, with a mean error in a change of 0.92 eV, against a bar of 0.35 and 1.76 for predicting no change", "least_change_taken_as_resolved": "0.95 eV"}, "conduction offset": {"bar": "missed, with a mean error in a change of 0.70 eV, against a bar of 0.35 and 1.42 for predicting no change", "least_change_taken_as_resolved": "0.95 eV"}}}, "warnings": ["Nothing tests how far the two crystals would react in time, or whether this interface could be grown. Other faces, endings or oxygen contents can give very different values."], "caution": "Some of these results are doubtful; see the notes after them.", "substrate": {"formula": "Cu2ZnGeS4", "space_group": "I-42m", "lattice_lengths_A": [5.262, 5.262, 10.58], "face": "(001)", "cells_in_the_ending": 1, "outer_planes_before_relaxing": "Cu, S₂ at 1.3 Å, ZnGe at 2.6 Å (the cut goes through a plane of Cu₂, and leaves it partly filled, with Cu)", "on_the_relaxed_bare_face": "each element's outermost atom lies at a depth of 0.0 Å for Cu, 0.3 Å for S, 1.6 Å for Zn and 1.7 Å for Ge", "hse06_gap_eV": 1.66, "r2scan_rvv10_gap_without_spin_orbit_coupling_eV": 0.8, "spin_orbit_coupling_included": true, "bare_ionisation_energy_eV": 5.42, "bare_electron_affinity_eV": 3.76}, "film": {"formula": "SrMg2As2", "space_group": "P-3m1", "lattice_lengths_A": [4.402, 4.402, 7.389], "face": "(0001)", "cells_in_the_ending": 1, "outer_planes_before_relaxing": "Mg, As at 0.8 Å, Sr at 2.7 Å", "on_the_relaxed_bare_face": "each element's outermost atom lies at a depth of 0.0 Å for Mg, 0.6 Å for As and 2.6 Å for Sr", "note": "The lattice lengths are the unstrained crystal's, and the bare levels the strained film's.", "hse06_gap_eV": 1.86, "r2scan_rvv10_gap_without_spin_orbit_coupling_eV": 1.7, "spin_orbit_coupling_included": true, "bare_ionisation_energy_eV": 4.1, "bare_electron_affinity_eV": 2.24}, "fit": "5 cells of SrMg₂As₂(0001) on 3 of Cu₂ZnGeS₄(001), with [1-100] along [110], in 83.1 Å² and 195 atoms; the film is strained by +1.4% and −2.4% in the plane and +0.4% along its normal", "values": {"valence_offset_eV": 0.64, "conduction_offset_eV": 0.84, "work_of_separation_J_per_m2": 0.98, "shortest_distance_across_A": 2.32, "interface_dipole_eV": -0.68, "alignment": "staggered (type II), with the lower conduction edge in Cu₂ZnGeS₄ and the higher valence edge in SrMg₂As₂"}, "standard_errors": {}, "definitions": {"valence_offset_eV": "The film's valence edge less the substrate's.", "conduction_offset_eV": "The film's conduction edge less the substrate's.", "work_of_separation_J_per_m2": "The energy to part the interface into two relaxed slabs, with the film still strained.", "shortest_distance_across_A": "The shortest distance between an atom of the substrate and one of the film.", "interface_dipole_eV": "How far joining raises the film's levels against the substrate's, from where a common vacuum level puts them."}, "search": ["the learned potential PET-MAD, with D3's dispersion, relaxed 32 placings, and has a work of separation of 1.05 J/m² for this one", "Cu₂ZnGeS₄ ends, before relaxing and in one cell of its face, in Cu, S₂ at 1.3 Å, ZnGe at 2.6 Å (the cut goes through a plane of Cu₂, and leaves it partly filled, with Cu)", "SrMg₂As₂ ends, before relaxing and in one cell of its face, in Mg, As at 0.8 Å, Sr at 2.7 Å"], "other_endings": [], "bonding": "shortest distance across 2.32 Å (As–Cu, the film's atom first); contacts within 1.17 times their covalent radii and 0.7 Å of both atoms' shortest: As–Cu 3.6 per nm² at 2.32–2.38 Å, Mg–S 4.8 per nm² at 2.57–2.78 Å, Mg–Cu 6.0 per nm² at 2.70–2.87 Å", "structure": {"cell_A": [[5.262, 5.262, 0.0], [-10.525, 5.262, 0.0], [0.0, 0.0, 60.48]], "symbols": "Cu S S Zn Ge S S Cu Cu S S Zn Ge S S Cu Cu S S Zn Ge S S Cu Cu S S Zn Ge S S Cu Cu S S Zn Ge S S Cu Cu S S Zn Ge S S Cu Cu S S Zn Ge S S Cu Cu S S Zn Ge S S Cu Cu S S Zn Ge S S Cu Cu S S Zn Ge S S Cu Cu S S Zn Ge S S Cu Cu S S Zn Ge S S Cu Cu S S Zn Ge S S Cu Cu S S Zn Ge S S Cu Cu S S Zn Ge S S Cu Mg As Sr As Mg Mg As Sr As Mg Mg As Sr As Mg Mg As Sr As Mg Mg As Sr As Mg Mg As Sr As Mg Mg As Sr As Mg Mg As Sr As Mg Mg As Sr As Mg Mg As Sr As Mg Mg As Sr As Mg Mg As Sr As Mg Mg As Sr As Mg Mg As Sr As Mg Mg As Sr As Mg", "substrate_atoms": 120, "positions_from_the_learned_potential_A": [[-2.64, 5.27, 6.82], [-4.04, 6.8, 7.07], [-6.49, 3.74, 7.07], [-5.27, 5.27, 8.41], [-2.63, 7.9, 8.45], [-3.9, 9.19, 9.8], [-1.36, 6.61, 9.8], [-5.26, 7.89, 11.08], [-2.63, 5.27, 11.11], [-6.54, 3.99, 12.4], [-3.99, 6.54, 12.4], [-2.63, 7.89, 13.75], [-5.26, 5.26, 13.75], [-1.28, 6.54, 15.09], [-3.99, 9.25, 15.09], [-2.63, 5.26, 16.39], [-5.26, 7.89, 16.39], [-3.91, 6.62, 17.69], [-6.62, 3.91, 17.69], [-5.26, 5.26, 19.04], [-2.63, 7.89, 19.04], [-3.91, 9.17, 20.38], [-1.36, 6.62, 20.38], [-5.26, 7.89, 21.68], [-2.63, 5.26, 21.68], [-6.54, 3.99, 22.98], [-3.99, 6.54, 22.98], [-2.63, 7.89, 24.33], [-5.26, 5.26, 24.33], [-1.28, 6.54, 25.67], [-3.99, 9.25, 25.67], [-2.6, 5.23, 26.97], [-5.26, 7.9, 26.97], [-3.87, 6.63, 28.24], [-6.61, 3.9, 28.26], [-5.26, 5.3, 29.56], [-2.59, 7.87, 29.61], [-3.88, 9.2, 30.92], [-1.33, 6.59, 30.99], [-7.77, 5.35, 32.02], [-7.9, 5.27, 6.82], [1.22, 1.54, 7.07], [-6.49, 9.0, 7.07], [-0.0, 0.0, 8.41], [2.63, 2.63, 8.45], [1.36, 3.93, 9.8], [-6.63, 6.61, 9.8], [0.0, 2.63, 11.08], [-7.89, 5.27, 11.11], [3.99, 3.99, 12.4], [1.28, 1.28, 12.4], [2.63, 2.63, 13.75], [-10.52, 5.26, 13.75], [-6.54, 6.54, 15.09], [1.28, 3.99, 15.09], [-7.89, 5.26, 16.39], [0.0, 2.63, 16.39], [1.36, 1.36, 17.69], [3.91, 3.91, 17.69], [0.0, 0.0, 19.04], [2.63, 2.63, 19.04], [1.36, 3.91, 20.38], [-6.62, 6.62, 20.38], [0.0, 2.63, 21.68], [-7.89, 5.26, 21.68], [3.99, 3.99, 22.98], [1.28, 1.28, 22.98], [2.63, 2.63, 24.33], [0.0, 0.0, 24.33], [-6.54, 6.54, 25.67], [1.28, 3.99, 25.67], [-7.88, 5.25, 26.96], [-0.0, 2.64, 26.97], [-9.17, 6.61, 28.26], [3.92, 3.95, 28.24], [-0.03, 0.05, 29.63], [-7.84, 7.87, 29.55], [1.36, 3.72, 30.98], [-6.46, 6.77, 30.9], [3.02, 4.83, 32.04], [2.62, 5.27, 6.82], [1.22, 6.8, 7.07], [-1.23, 3.74, 7.07], [-0.0, 5.27, 8.41], [-2.63, 2.63, 8.45], [-3.9, 3.93, 9.8], [-1.36, 1.35, 9.8], [-5.26, 2.63, 11.08], [2.63, 5.27, 11.11], [-1.28, 3.99, 12.4], [1.28, 6.54, 12.4], [-2.63, 2.63, 13.75], [0.0, 5.26, 13.75], [-1.28, 1.28, 15.09], [-3.99, 3.99, 15.09], [2.63, 5.26, 16.39], [-5.26, 2.63, 16.39], [1.36, 6.62, 17.69], [-1.36, 3.91, 17.69], [0.0, 5.26, 19.04], [-2.63, 2.63, 19.04], [-3.91, 3.91, 20.38], [-1.36, 1.36, 20.38], [-5.26, 2.63, 21.68], [2.63, 5.26, 21.68], [-1.28, 3.99, 22.98], [1.28, 6.54, 22.98], [-2.63, 2.63, 24.33], [0.0, 5.26, 24.33], [-1.28, 1.28, 25.67], [-3.99, 3.99, 25.67], [2.61, 5.29, 26.96], [0.02, 7.88, 26.97], [1.32, 6.58, 28.32], [-1.38, 3.87, 28.31], [-0.0, 5.18, 29.67], [-2.7, 2.64, 29.65], [-4.05, 3.89, 30.97], [-1.39, 1.42, 31.01], [-3.1, 5.6, 32.07], [-4.52, 2.33, 53.66], [-2.08, 1.61, 53.07], [1.44, 5.12, 51.05], [-4.53, 2.31, 49.12], [-2.09, 1.59, 48.31], [-4.52, 2.32, 46.41], [-2.08, 1.61, 45.6], [1.43, 5.12, 43.65], [-4.53, 2.31, 41.7], [-2.09, 1.59, 40.89], [-4.52, 2.32, 38.99], [-2.08, 1.6, 38.21], [1.45, 5.11, 36.26], [-4.51, 2.3, 34.49], [-2.1, 1.79, 33.54], [-7.68, 5.49, 53.66], [-5.24, 4.76, 53.07], [-1.72, 8.28, 51.05], [-7.69, 5.47, 49.12], [-5.25, 4.75, 48.31], [-7.68, 5.48, 46.41], [-5.24, 4.76, 45.6], [-1.73, 8.27, 43.65], [-7.69, 5.47, 41.7], [-5.25, 4.75, 40.89], [-7.68, 5.48, 38.99], [-5.25, 4.77, 38.19], [-1.74, 8.25, 36.26], [-7.74, 5.42, 34.34], [-5.26, 4.59, 33.54], [-3.47, 6.54, 53.66], [-1.03, 5.82, 53.07], [-2.77, 4.07, 51.05], [-3.48, 6.52, 49.12], [-1.04, 5.8, 48.31], [-3.47, 6.53, 46.41], [-1.03, 5.82, 45.6], [-2.78, 4.06, 43.65], [-3.48, 6.52, 41.7], [-1.04, 5.8, 40.89], [-3.47, 6.53, 38.99], [-1.04, 5.82, 38.21], [-2.78, 4.07, 36.28], [-3.51, 6.46, 34.24], [-0.92, 5.84, 33.61], [-0.31, 3.38, 53.66], [2.13, 2.66, 53.07], [0.38, 0.91, 51.05], [-0.32, 3.37, 49.12], [2.12, 2.65, 48.31], [-0.31, 3.38, 46.41], [2.13, 2.66, 45.6], [0.37, 0.91, 43.65], [-0.32, 3.37, 41.7], [2.12, 2.65, 40.89], [-0.31, 3.38, 38.99], [2.13, 2.65, 38.19], [0.34, 0.92, 36.22], [-0.34, 3.41, 34.43], [1.97, 2.66, 33.43], [3.9, 4.43, 53.66], [-4.19, 8.97, 53.07], [-5.93, 7.23, 51.05], [3.89, 4.42, 49.12], [-4.2, 8.96, 48.31], [3.9, 4.43, 46.41], [-4.19, 8.97, 45.6], [-5.94, 7.22, 43.65], [3.89, 4.42, 41.7], [-4.2, 8.96, 40.89], [3.9, 4.43, 38.99], [-4.2, 8.97, 38.17], [-5.96, 7.22, 36.19], [3.86, 4.41, 34.21], [-4.26, 8.86, 33.42]], "relaxed_positions_A": [[-2.64, 5.27, 6.82], [-4.04, 6.8, 7.07], [-6.49, 3.74, 7.07], [-5.27, 5.27, 8.41], [-2.63, 7.9, 8.45], [-3.9, 9.19, 9.8], [-1.36, 6.61, 9.8], [-5.26, 7.89, 11.08], [-2.63, 5.27, 11.11], [-6.54, 3.99, 12.4], [-3.99, 6.54, 12.4], [-2.63, 7.89, 13.75], [-5.26, 5.26, 13.75], [-1.28, 6.54, 15.09], [-3.99, 9.25, 15.09], [-2.63, 5.26, 16.39], [-5.26, 7.89, 16.39], [-3.91, 6.62, 17.69], [-6.62, 3.91, 17.69], [-5.26, 5.26, 19.04], [-2.63, 7.89, 19.04], [-3.91, 9.17, 20.38], [-1.36, 6.62, 20.38], [-5.26, 7.89, 21.68], [-2.63, 5.26, 21.68], [-6.54, 3.99, 22.98], [-3.99, 6.54, 22.98], [-2.63, 7.89, 24.33], [-5.26, 5.26, 24.33], [-1.28, 6.54, 25.67], [-3.99, 9.25, 25.67], [-2.61, 5.24, 26.97], [-5.26, 7.9, 26.97], [-3.88, 6.63, 28.23], [-6.61, 3.9, 28.25], [-5.25, 5.29, 29.56], [-2.59, 7.88, 29.61], [-3.87, 9.21, 30.92], [-1.33, 6.61, 30.99], [-7.76, 5.38, 32.02], [-7.9, 5.27, 6.82], [1.22, 1.54, 7.07], [-6.49, 9.0, 7.07], [-0.0, 0.0, 8.41], [2.63, 2.63, 8.45], [1.36, 3.93, 9.8], [-6.63, 6.61, 9.8], [0.0, 2.63, 11.08], [-7.89, 5.27, 11.11], [3.99, 3.99, 12.4], [1.28, 1.28, 12.4], [2.63, 2.63, 13.75], [-10.52, 5.26, 13.75], [-6.54, 6.54, 15.09], [1.28, 3.99, 15.09], [-7.89, 5.26, 16.39], [0.0, 2.63, 16.39], [1.36, 1.36, 17.69], [3.91, 3.91, 17.69], [0.0, 0.0, 19.04], [2.63, 2.63, 19.04], [1.36, 3.91, 20.38], [-6.62, 6.62, 20.38], [0.0, 2.63, 21.68], [-7.89, 5.26, 21.68], [3.99, 3.99, 22.98], [1.28, 1.28, 22.98], [2.63, 2.63, 24.33], [0.0, 0.0, 24.33], [-6.54, 6.54, 25.67], [1.28, 3.99, 25.67], [-7.89, 5.26, 26.96], [-0.01, 2.64, 26.98], [-9.17, 6.61, 28.25], [3.92, 3.95, 28.23], [-0.03, 0.04, 29.63], [-7.85, 7.88, 29.55], [1.36, 3.72, 30.98], [-6.45, 6.78, 30.88], [3.03, 4.81, 32.03], [2.62, 5.27, 6.82], [1.22, 6.8, 7.07], [-1.23, 3.74, 7.07], [-0.0, 5.27, 8.41], [-2.63, 2.63, 8.45], [-3.9, 3.93, 9.8], [-1.36, 1.35, 9.8], [-5.26, 2.63, 11.08], [2.63, 5.27, 11.11], [-1.28, 3.99, 12.4], [1.28, 6.54, 12.4], [-2.63, 2.63, 13.75], [0.0, 5.26, 13.75], [-1.28, 1.28, 15.09], [-3.99, 3.99, 15.09], [2.63, 5.26, 16.39], [-5.26, 2.63, 16.39], [1.36, 6.62, 17.69], [-1.36, 3.91, 17.69], [0.0, 5.26, 19.04], [-2.63, 2.63, 19.04], [-3.91, 3.91, 20.38], [-1.36, 1.36, 20.38], [-5.26, 2.63, 21.68], [2.63, 5.26, 21.68], [-1.28, 3.99, 22.98], [1.28, 6.54, 22.98], [-2.63, 2.63, 24.33], [0.0, 5.26, 24.33], [-1.28, 1.28, 25.67], [-3.99, 3.99, 25.67], [2.61, 5.29, 26.96], [0.02, 7.87, 26.98], [1.32, 6.58, 28.31], [-1.37, 3.89, 28.3], [-0.01, 5.2, 29.69], [-2.7, 2.64, 29.65], [-4.05, 3.88, 30.97], [-1.4, 1.41, 31.01], [-3.12, 5.59, 32.05], [-4.52, 2.33, 53.71], [-2.08, 1.61, 53.11], [1.44, 5.13, 51.1], [-4.53, 2.32, 49.17], [-2.09, 1.6, 48.36], [-4.52, 2.33, 46.46], [-2.08, 1.61, 45.65], [1.43, 5.12, 43.7], [-4.53, 2.32, 41.75], [-2.09, 1.6, 40.94], [-4.52, 2.33, 39.04], [-2.08, 1.6, 38.24], [1.44, 5.11, 36.3], [-4.51, 2.29, 34.48], [-2.1, 1.78, 33.56], [-7.68, 5.49, 53.71], [-5.24, 4.77, 53.11], [-1.72, 8.28, 51.1], [-7.69, 5.47, 49.17], [-5.25, 4.75, 48.36], [-7.68, 5.48, 46.46], [-5.24, 4.77, 45.65], [-1.73, 8.28, 43.7], [-7.69, 5.47, 41.75], [-5.25, 4.75, 40.94], [-7.68, 5.48, 39.04], [-5.25, 4.77, 38.21], [-1.73, 8.24, 36.3], [-7.74, 5.42, 34.34], [-5.25, 4.59, 33.58], [-3.47, 6.54, 53.71], [-1.03, 5.82, 53.11], [-2.77, 4.07, 51.1], [-3.48, 6.53, 49.17], [-1.04, 5.81, 48.36], [-3.47, 6.54, 46.46], [-1.03, 5.82, 45.65], [-2.78, 4.07, 43.7], [-3.48, 6.53, 41.75], [-1.04, 5.81, 40.94], [-3.47, 6.54, 39.04], [-1.04, 5.82, 38.24], [-2.77, 4.06, 36.32], [-3.51, 6.46, 34.23], [-0.92, 5.84, 33.62], [-0.31, 3.38, 53.71], [2.13, 2.66, 53.11], [0.38, 0.92, 51.1], [-0.32, 3.37, 49.17], [2.12, 2.65, 48.36], [-0.31, 3.38, 46.46], [2.13, 2.66, 45.65], [0.38, 0.91, 43.7], [-0.32, 3.37, 41.75], [2.12, 2.65, 40.94], [-0.31, 3.38, 39.04], [2.13, 2.65, 38.21], [0.34, 0.92, 36.26], [-0.34, 3.42, 34.42], [1.99, 2.66, 33.48], [3.9, 4.43, 53.71], [-4.19, 8.98, 53.11], [-5.93, 7.23, 51.1], [3.89, 4.42, 49.17], [-4.2, 8.96, 48.36], [3.9, 4.43, 46.46], [-4.19, 8.98, 45.65], [-5.94, 7.22, 43.7], [3.89, 4.42, 41.75], [-4.2, 8.96, 40.94], [3.9, 4.43, 39.04], [-4.2, 8.97, 38.19], [-5.96, 7.22, 36.25], [3.86, 4.42, 34.21], [-4.25, 8.87, 33.44]], "largest_force_eV_per_A": 0.054}, "notes_on_the_results": {"known_limit": "Our DFT code often warns that a k-mesh, which is shifted off Γ, lacks the crystal's symmetry. For 107 bulk crystals with that warning, the HSE06 gaps were within 0.1 eV of VASP's. Its effect on the slabs is untested. ", "warnings": ["Cu₂ZnGeS₄'s bare levels, and so the dipole, are those of its partly filled plane, and may be far from a real surface's. So may the line-up, where the crystals hardly bond."]}, "run_times": ["structure search with the learned potential PET-MAD and D3 (195 atoms): 249 s on 16 vCPUs (AMD EPYC).", "r²SCAN+rVV10 potentials and edges of a bulk crystal in our DFT code, 2 runs (5 to 8 atoms): 5 to 7 s each on 16 vCPUs (AMD EPYC).", "HSE06 band edges of a bulk crystal in our DFT code, 2 runs (5 to 8 atoms): 12 to 18 s each on 16 vCPUs (AMD EPYC).", "r²SCAN+rVV10 relaxation of a slab in our DFT code, 3 runs (75 to 195 atoms): 75 to 835 s each on 16 vCPUs (AMD EPYC, Intel Xeon).", "r²SCAN+rVV10 single point of a slab in our DFT code, 3 runs (75 to 195 atoms): 55 to 620 s each on 16 vCPUs (AMD EPYC, Intel Xeon)."]}